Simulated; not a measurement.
{"material": "P6₃mc CdSe(10-10) on I4/mmm Ca₄As₂O(001)", "family": "junctions of semiconductors and insulators", "design": {"substrate": "Ca4As2O", "film": "CdSe", "fit": 1}, "method": "One abrupt interface between two stoichiometric slabs in vacuum, at 0 K, with the film strained to the substrate. Indices are on the axes of each space group's standard setting. Each crystal was relaxed beforehand in r²SCAN+rVV10 in VASP. The learned potential PET-MAD ranked its faces and endings, and with D3 chose the arrangement, and but for magnetic metals and some other magnets set the film's thinning and inner displacements and each slab's far face, which DFT holds as they are. r²SCAN+rVV10 in our DFT code (PAW, 480 eV, dipole correction) relaxed up to 6 Å on each side of the interface, and the same atoms of each slab alone, for up to three pairs of endings. The values are those of the pair with the highest work of separation less the cost of its two cuts, which is the potential's less what the bare slabs gain in DFT. Band edges are those of the unstrained bulk crystals in HSE06, plus any spin–orbit shift from r²SCAN in VASP, lined up by the atoms' potentials in each slab's middle, and followed to the interface along any field there.", "check_against_measurements": {"summary": "The valence offsets were compared with published measurements on 103 pairs, whatever face was measured, and the conduction offsets on 40, many of them derived from measured gaps. They were 0.91 and 0.93 eV off (root mean square). Half of the valence offsets were within 0.38 eV, but 19 missed by over 1 eV, and the worst by 3.9 eV. Sorted afterwards, those with a face that is said to be made neutral by a partly filled plane, or with a warning of a field, did no better than predicting no change, and those with a gap of over 6 eV were about 1.2 eV off. The work and the dipole are unchecked. About a fifth of the library was added after this comparison: most of its magnets, ordered alloys and semimetals, every crystal of over 24 atoms, and those with Pr, Nd or a noble gas.", "properties": {"valence offset": {"bar": "missed, with a mean error in a change of 0.92 eV, against a bar of 0.35 and 1.76 for predicting no change", "least_change_taken_as_resolved": "0.95 eV"}, "conduction offset": {"bar": "missed, with a mean error in a change of 0.70 eV, against a bar of 0.35 and 1.42 for predicting no change", "least_change_taken_as_resolved": "0.95 eV"}}}, "known_limit": "Our DFT code often warns that a k-mesh, which is shifted off Γ, lacks the crystal's symmetry. For 107 bulk crystals with that warning, the HSE06 gaps were within 0.1 eV of VASP's. Its effect on the slabs is untested.", "warnings": ["Nothing tests how far the two crystals would react in time, or whether this interface could be grown. Other faces, endings or oxygen contents can give very different values."], "substrate": {"formula": "Ca4As2O", "space_group": "I4/mmm", "lattice_lengths_A": [4.53, 4.53, 15.358], "face": "(001)", "cells_in_the_ending": 1, "outer_planes_before_relaxing": "Ca, As at 0.5 Å, Ca₂O at 2.6 Å", "on_the_relaxed_bare_face": "each element's outermost atom lies at a depth of 0.0 Å for Ca, 0.4 Å for As and 2.5 Å for O", "hse06_gap_eV": 1.86, "r2scan_rvv10_gap_without_spin_orbit_coupling_eV": 1.55, "spin_orbit_coupling_included": true, "bare_ionisation_energy_eV": 3.9, "bare_electron_affinity_eV": 2.05}, "film": {"formula": "CdSe", "space_group": "P6_3mc", "lattice_lengths_A": [4.328, 4.328, 7.049], "face": "(10-10)", "cells_in_the_ending": 1, "outer_planes_before_relaxing": "CdSe, CdSe at 1.2 Å", "on_the_relaxed_bare_face": "each element's outermost atom lies at a depth of 0.0 Å for Se and 0.8 Å for Cd", "note": "The lattice lengths are the unstrained crystal's, and the bare levels the strained film's.", "hse06_gap_eV": 1.46, "r2scan_rvv10_gap_without_spin_orbit_coupling_eV": 1.08, "spin_orbit_coupling_included": true, "bare_ionisation_energy_eV": 6.2, "bare_electron_affinity_eV": 4.74}, "fit": "2 cells of CdSe(10-10) on 3 of Ca₄As₂O(001), with [1-210] along [010], in 61.6 Å² and 111 atoms; the film is strained by +4.7% and −3.6% in the plane and −0.9% along its normal", "values": {"valence_offset_eV": -0.59, "conduction_offset_eV": -1.0, "work_of_separation_J_per_m2": 0.79, "shortest_distance_across_A": 2.66, "interface_dipole_eV": 1.7, "alignment": "staggered (type II), with the lower conduction edge in CdSe and the higher valence edge in Ca₄As₂O"}, "standard_errors": {}, "definitions": {"valence_offset_eV": "The film's valence edge less the substrate's.", "conduction_offset_eV": "The film's conduction edge less the substrate's.", "work_of_separation_J_per_m2": "The energy to part the interface into two relaxed slabs, with the film still strained.", "shortest_distance_across_A": "The shortest distance between an atom of the substrate and one of the film.", "interface_dipole_eV": "How far joining raises the film's levels against the substrate's, from where a common vacuum level puts them."}, "search": ["the learned potential PET-MAD, with D3's dispersion, relaxed 32 placings, and has a work of separation of 0.87 J/m² for this one", "Ca₄As₂O ends, before relaxing and in one cell of its face, in Ca, As at 0.5 Å, Ca₂O at 2.6 Å", "CdSe ends, before relaxing and in one cell of its face, in CdSe, CdSe at 1.2 Å"], "other_endings": [], "bonding": "shortest distance across 2.66 Å (Cd–As, the film's atom first); contacts within 1.17 times their covalent radii and 0.7 Å of both atoms' shortest: Cd–As 3.2 per nm² at 2.66–2.67 Å, Se–Ca 4.9 per nm² at 2.92–3.12 Å", "structure": {"cell_A": [[4.53, 0.0, 0.0], [0.0, 13.591, 0.0], [0.0, 0.0, 56.0]], "symbols": "Ca As Ca Ca O As Ca Ca As Ca Ca O As Ca Ca As Ca Ca O As Ca Ca As Ca Ca O As Ca Ca As Ca Ca O As Ca Ca As Ca Ca O As Ca Ca As Ca Ca O As Ca Ca As Ca Ca O As Ca Ca As Ca Ca O As Ca Cd Se Cd Se Cd Se Cd Se Cd Se Cd Se Cd Se Cd Se Cd Se Cd Se Cd Se Cd Se Cd Se Cd Se Cd Se Cd Se Cd Se Cd Se Cd Se Cd Se Cd Se Cd Se Cd Se Cd Se", "substrate_atoms": 63, "positions_from_the_learned_potential_A": [[0.0, 0.0, 6.71], [2.26, 2.26, 7.11], [2.26, 0.0, 9.22], [4.53, 2.27, 9.23], [4.53, 13.59, 9.18], [2.27, 2.27, 11.32], [0.0, 0.0, 11.85], [2.27, 2.27, 14.27], [0.0, 0.0, 14.8], [0.0, 2.27, 16.9], [2.27, 0.0, 16.9], [2.27, 2.27, 16.9], [4.53, 4.53, 19.0], [2.27, 2.27, 19.53], [0.0, 0.0, 21.95], [2.27, 2.27, 22.48], [2.27, 0.04, 24.58], [4.52, 2.27, 24.47], [0.0, 0.0, 24.53], [2.21, 2.33, 26.52], [0.08, 4.32, 27.2], [0.0, 4.53, 6.71], [2.26, 6.79, 7.11], [2.26, 4.53, 9.22], [4.53, 6.8, 9.23], [4.53, 4.53, 9.18], [2.27, 6.8, 11.32], [0.0, 4.53, 11.85], [2.27, 6.8, 14.27], [0.0, 4.53, 14.8], [0.0, 6.8, 16.9], [2.27, 4.53, 16.9], [2.27, 6.8, 16.9], [4.53, 9.06, 19.0], [2.27, 6.8, 19.53], [0.0, 4.53, 21.95], [2.27, 6.8, 22.48], [2.26, 4.5, 24.5], [4.53, 6.76, 24.6], [4.52, 4.53, 24.42], [2.26, 6.65, 26.63], [4.52, 9.04, 27.26], [0.0, 9.06, 6.71], [2.26, 11.32, 7.11], [2.26, 9.06, 9.22], [4.53, 11.33, 9.23], [4.53, 9.06, 9.18], [2.27, 11.33, 11.32], [0.0, 9.06, 11.85], [2.27, 11.33, 14.27], [0.0, 9.06, 14.8], [0.0, 11.33, 16.9], [2.27, 9.06, 16.9], [2.27, 11.33, 16.9], [4.53, 13.59, 19.0], [2.27, 11.33, 19.53], [0.0, 9.06, 21.95], [2.27, 11.33, 22.48], [2.28, 9.05, 24.61], [0.01, 11.35, 24.64], [0.01, 9.05, 24.75], [2.31, 11.36, 26.71], [0.0, 0.3, 27.25], [3.05, 2.66, 48.52], [3.04, 5.06, 49.29], [0.78, 5.57, 48.02], [0.78, 8.27, 47.94], [0.78, 2.23, 45.4], [0.78, 4.87, 45.43], [3.04, 5.59, 44.24], [3.04, 8.23, 44.28], [3.04, 2.19, 41.74], [3.04, 4.83, 41.7], [0.78, 5.59, 40.52], [0.78, 8.23, 40.56], [0.78, 2.19, 38.03], [0.78, 4.83, 37.99], [3.04, 5.59, 36.81], [3.04, 8.23, 36.85], [3.04, 2.19, 34.31], [3.04, 4.83, 34.27], [0.76, 5.34, 32.95], [0.79, 7.98, 33.4], [1.0, 2.08, 30.51], [0.43, 4.78, 30.24], [2.53, 6.09, 29.24], [3.17, 8.56, 29.8], [3.05, 9.45, 48.52], [3.04, 11.86, 49.29], [0.78, 12.36, 48.02], [0.78, 1.47, 47.94], [0.78, 9.02, 45.4], [0.78, 11.66, 45.43], [3.04, 12.38, 44.24], [3.04, 1.43, 44.28], [3.04, 8.98, 41.74], [3.04, 11.63, 41.7], [0.78, 12.38, 40.52], [0.78, 1.43, 40.56], [0.78, 8.98, 38.03], [0.78, 11.63, 37.99], [3.04, 12.38, 36.81], [3.04, 1.43, 36.85], [3.04, 8.98, 34.31], [3.04, 11.63, 34.27], [0.78, 12.52, 33.17], [0.8, 1.56, 33.13], [0.9, 9.09, 31.11], [0.59, 11.63, 30.68], [2.81, 11.82, 29.29], [3.25, 0.96, 29.76]], "relaxed_positions_A": [[0.0, 0.0, 6.71], [2.26, 2.26, 7.11], [2.26, 0.0, 9.22], [4.53, 2.27, 9.23], [4.53, 13.59, 9.18], [2.27, 2.27, 11.32], [0.0, 0.0, 11.85], [2.27, 2.27, 14.27], [0.0, 0.0, 14.8], [0.0, 2.27, 16.9], [2.27, 0.0, 16.9], [2.27, 2.27, 16.9], [4.53, 4.53, 19.0], [2.27, 2.27, 19.53], [0.0, 0.0, 21.95], [2.27, 2.27, 22.48], [2.27, 0.05, 24.58], [4.52, 2.27, 24.48], [0.0, 0.01, 24.54], [2.22, 2.33, 26.54], [0.07, 4.33, 27.2], [0.0, 4.53, 6.71], [2.26, 6.79, 7.11], [2.26, 4.53, 9.22], [4.53, 6.8, 9.23], [4.53, 4.53, 9.18], [2.27, 6.8, 11.32], [0.0, 4.53, 11.85], [2.27, 6.8, 14.27], [0.0, 4.53, 14.8], [0.0, 6.8, 16.9], [2.27, 4.53, 16.9], [2.27, 6.8, 16.9], [4.53, 9.06, 19.0], [2.27, 6.8, 19.53], [0.0, 4.53, 21.95], [2.27, 6.8, 22.48], [2.26, 4.49, 24.5], [4.53, 6.76, 24.6], [4.53, 4.53, 24.43], [2.25, 6.64, 26.64], [4.52, 9.04, 27.28], [0.0, 9.06, 6.71], [2.26, 11.32, 7.11], [2.26, 9.06, 9.22], [4.53, 11.33, 9.23], [4.53, 9.06, 9.18], [2.27, 11.33, 11.32], [0.0, 9.06, 11.85], [2.27, 11.33, 14.27], [0.0, 9.06, 14.8], [0.0, 11.33, 16.9], [2.27, 9.06, 16.9], [2.27, 11.33, 16.9], [4.53, 13.59, 19.0], [2.27, 11.33, 19.53], [0.0, 9.06, 21.95], [2.27, 11.33, 22.48], [2.28, 9.05, 24.62], [0.01, 11.35, 24.65], [0.01, 9.05, 24.76], [2.31, 11.37, 26.73], [-0.0, 0.3, 27.26], [3.05, 2.68, 48.52], [3.04, 5.08, 49.3], [0.78, 5.59, 48.02], [0.78, 8.29, 47.94], [0.78, 2.24, 45.4], [0.78, 4.89, 45.43], [3.04, 5.6, 44.24], [3.04, 8.25, 44.28], [3.04, 2.21, 41.74], [3.04, 4.85, 41.7], [0.78, 5.6, 40.52], [0.78, 8.25, 40.56], [0.78, 2.21, 38.03], [0.78, 4.85, 37.99], [3.04, 5.6, 36.81], [3.04, 8.25, 36.85], [3.04, 2.21, 34.31], [3.04, 4.85, 34.27], [0.76, 5.36, 32.95], [0.79, 8.0, 33.43], [1.0, 2.09, 30.51], [0.42, 4.77, 30.27], [2.52, 6.08, 29.24], [3.18, 8.52, 29.84], [3.05, 9.47, 48.52], [3.04, 11.88, 49.3], [0.78, 12.38, 48.02], [0.78, 1.49, 47.94], [0.78, 9.04, 45.4], [0.78, 11.68, 45.43], [3.04, 12.4, 44.24], [3.04, 1.45, 44.28], [3.04, 9.0, 41.74], [3.04, 11.65, 41.7], [0.78, 12.4, 40.52], [0.78, 1.45, 40.56], [0.78, 9.0, 38.03], [0.78, 11.65, 37.99], [3.04, 12.4, 36.81], [3.04, 1.45, 36.85], [3.04, 9.0, 34.31], [3.04, 11.65, 34.27], [0.78, 12.54, 33.15], [0.8, 1.57, 33.14], [0.91, 9.08, 31.12], [0.58, 11.62, 30.69], [2.79, 11.85, 29.3], [3.25, 0.96, 29.79]], "largest_force_eV_per_A": 0.026}, "run_times": ["structure search with the learned potential PET-MAD and D3 (111 atoms): 112 s on 16 vCPUs (Intel Xeon).", "r²SCAN+rVV10 potentials and edges of a bulk crystal in our DFT code, 2 runs (4 to 7 atoms): 5 to 6 s each on 16 vCPUs (AMD EPYC).", "HSE06 band edges of a bulk crystal in our DFT code, 2 runs (4 to 7 atoms): 9 to 26 s each on 16 vCPUs (AMD EPYC, Intel Xeon).", "r²SCAN+rVV10 relaxation of a slab in our DFT code, 3 runs (48 to 111 atoms): 52 to 638 s each on 16 vCPUs (Intel Xeon).", "r²SCAN+rVV10 single point of a slab in our DFT code, 3 runs (48 to 111 atoms): 58 to 365 s each on 16 vCPUs (Intel Xeon)."]}